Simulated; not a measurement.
{"reaction": "MoCp2Cl2 + HCOOH → Mo(HCOO)CpCl2 + CpH", "what": "Protolysis in the gas: the HCOO of HCOOH takes the place of Cp on Mo, and that leaves with its H.", "abbreviations": {"CpH": "cyclopentadiene, C5H6", "Cp": "cyclopentadienyl, C5H5", "HCOO": "formate"}, "about": "One reaction of two uncharged molecules in the gas. The first is a precursor for atomic layer or chemical vapour deposition, a fragment of one or the product of its earlier exchanges, and the other a co-reactant, etchant, by-product or radical that it may meet. Such reactions run where doses overlap, and are only analogues of those on a surface. The reaction was listed by rule, so the same pair may react faster in another way, and its molecules may never have been made. Each is taken as a monomer, though some, such as BH3 and many of Al's, dimerise. Formulas show which atoms are joined, and no multiple bonds.", "method": {"program": "PySCF 2.15.1, in Gaussian basis sets with density fitting. Elements beyond Kr have scalar-relativistic core potentials, and lighter ones no relativity.", "search": "The learned potential OrbMol-v2 searched each molecule's shapes, conformers and spins. It sought the path from random guesses with the bonds half made, and by drawing the free molecules together, and followed each saddle down on both sides. Isomers of one complex are taken to interconvert freely.", "structures": "The lowest few forms of each molecule and the lowest path's saddles were relaxed in ωB97X-D3(BJ), in def2-TZVP with def2-SVP on C and H. So were that path's intermediates, and the reactants' complex and the deepest one where the potential binds them by over 34 kJ/mol, in one whole spin. That functional also gave the harmonic vibrations (by finite differences), the dipoles, the Mayer bond orders and the Hirshfeld charges, whose free atoms are spherical, spin-restricted Hartree–Fock ones.", "energies": "Single points on those structures in def2-TZVPD, with no counterpoise correction. ωB97M-V is the main method, and each molecule has the spin that is lowest in it. Open shells are unrestricted, and so is a singlet saddle, pair's complex or molecule with a partly filled d shell, where ωB97X-D3(BJ) finds that lower. Those states were tested for stability only in that functional, from which the others start. The d⁰ molecules of Cr, Ru and Os were tested too, unless a doubt says otherwise, but are taken as open shells only where all four functionals prefer that by 8 kJ/mol or more, since exact exchange favours it. Other singlet molecules are restricted and untested. r²SCAN has no exact exchange, and usually puts barriers too low. Spin–orbit coupling is left out, but for the levels of free O, OH and halogen atoms, which are from separate first-order PBE0 runs in our DFT code.", "thermal_terms": "Ideal gases at 1 bar, of rigid rotors with unscaled harmonic vibrations, each in one conformer. The entropy of modes under about 100 cm⁻¹ is damped by Grimme's formula. All the methods share these terms.", "rates": "Transition-state theory from the free reactants over each saddle, with Eckart's tunnelling. That is in series with their meeting, as hard spheres 5 Å across, and with the products' parting, by detailed balance with such a meeting (or for a single product, with its falling apart at kT/h). They're forward rates, in the limit of high pressure, with any complex in a steady state. An error of 10 kJ/mol changes one eightfold at 300 °C. The shared entropies' error can be tenfold too, and isn't in the spread."}, "known_errors": ["Against measurements on small molecules, ωB97M-V missed three of our five marks. Its reaction enthalpies are off by 7 kJ/mol on average (8%) in 27 cases with no transition metal, which passed, and by 20 (24%) in 14 with one, which missed. Its 16 rates of abstraction are off threefold on average, which passed. Its 12 other rates are off twentyfold, and their changes between like cases by 106%, which missed. The worst are its only two of transition metals: Ti(NMe2)4 with NH3 is ten million times too slow, for no known reason, and Fe(CO)4 with H2, which changes spin, 20,000 times too fast. Its 20 activation energies are off by 7 kJ/mol (42%), which missed. In that order CCSD(T), which lacks that Ti case, is off by 6%, 16%, elevenfold, eightfold and 21%. Four more cases have no calculated rate. Nearly all the rates are of silanes and germanes, and none is of Mo, W, Ru, Rh or Ir, nor of an exchange between centres, a silylation, an addition to an oxo or a transfer of O.", "In 47 random cases with a rate, most of them small, a separate search from other random starts gave one over ten times higher in 1 (2%), by 300,000 times, and over ten times lower in 2.", "DFT refines only the potential's lowest saddle for a stage, unless that fails. "], "molecules": {"MoCp2Cl2": {"spin": "singlet", "reacting_bonds": ["Mo–C 2.22 Å, order 0.61; summed over that group's 5 donor atoms, 2.61"], "charges_e": ["Mo +0.50"], "dipole_D": 7.45, "symmetry_number": 1}, "HCOOH": {"spin": "singlet", "reacting_bonds": ["H–O 0.97 Å, order 0.95"], "dipole_D": 1.52, "symmetry_number": 1}, "Mo(HCOO)CpCl2": {"spin": "triplet", "other_spins_over_it_kJ_mol": {"singlet, as one determinant that mixes spins (⟨S²⟩ is 0.79 in ωB97M-V), so the pure spin's gap can be twice this": {"ωB97M-V": 26.9, "PW6B95-D3(BJ)": 23.1, "PBE0-D3(BJ)": 27.6, "r²SCAN-D4": 32.3}}, "reacting_bonds": ["Mo–O 2.15 Å, order 0.53; summed over that group's 2 donor atoms, 1.10"], "charges_e": ["Mo +0.61"], "dipole_D": 6.21, "symmetry_number": 1}, "CpH": {"spin": "singlet", "reacting_bonds": ["H–C 1.11 Å, order 0.92"], "dipole_D": 0.49, "symmetry_number": 2}}, "reaction_enthalpy_at_298_K_kJ_mol": {"ωB97M-V": 46.2, "PW6B95-D3(BJ)": 59.6, "PBE0-D3(BJ)": 47.0, "r²SCAN-D4": 19.2, "range": "40.4 kJ/mol, 94% of their mean size", "signs": "agree"}, "of_which_zero_point_kJ_mol": -8.3, "ωB97M-V_reaction_free_energy_at_1_bar_kJ_mol": {"100 °C": 36.7, "200 °C": 34.3, "300 °C": 31.9, "400 °C": 29.5}, "paths": [{"whole_spin": "singlet", "tries": 184, "path": "The lowest found. A lower one may exist.", "stages": [{"saddle_between": "the reactants' complex and the products' complex, by descents on the potential, whose saddle is like this one", "imaginary_mode_cm-1": "1187i", "enthalpy_over_the_free_reactants_at_298_K_kJ_mol": {"ωB97M-V": 146.5, "PW6B95-D3(BJ)": 141.3, "PBE0-D3(BJ)": 129.0, "r²SCAN-D4": 99.6, "range": "46.9 kJ/mol, 36% of their mean size", "signs": "agree"}, "of_which_zero_point_kJ_mol": -9.7, "entropy_at_298_K_J_mol_K": -197.4, "parting": ["Mo–C 2.17 Å, order 0.69; summed over that group's 5 donor atoms, 1.71", "H–O 1.33 Å, order 0.38"], "forming": ["Mo–O 2.10 Å, order 0.52; summed over that group's 2 donor atoms, 0.58", "H–C 1.36 Å, order 0.45"], "charge_on_the_first_reactants_atoms_e": 0.1, "structure_Å": "Mo 0.00 0.00 0.00; C -1.17 -1.94 -0.74; H -0.81 -2.94 -0.51; C -2.02 -1.17 0.08; H -2.46 -1.50 1.02; C -2.17 0.12 -0.53; H -2.77 0.95 -0.16; C -1.41 0.12 -1.74; H -1.29 0.96 -2.42; C -0.76 -1.14 -1.84; H -0.02 -1.42 -2.58; C -0.11 -0.22 2.15; H -0.20 -1.27 2.42; C 1.16 0.54 2.15; H 2.03 0.02 2.58; C 0.80 1.92 2.58; H 1.52 2.71 2.74; C -0.55 2.06 2.54; H -1.11 2.98 2.65; C -1.12 0.76 2.16; H -2.19 0.55 2.18; Cl 1.46 -1.92 0.43; Cl -0.06 2.39 -0.36; O 1.60 0.32 -1.33; C 2.70 0.78 -0.91; H 3.49 0.91 -1.67; O 2.96 1.09 0.28; H 1.93 0.78 1.05"}], "lowest_complexes_found": [{"what": "the reactants' complex", "enthalpy_over_the_free_reactants_at_298_K_kJ_mol": {"ωB97M-V": -55.0, "PW6B95-D3(BJ)": -52.0, "PBE0-D3(BJ)": -54.3, "r²SCAN-D4": -52.7, "range": "3.0 kJ/mol, 6% of their mean size", "signs": "agree"}, "entropy_at_298_K_J_mol_K": -164.3, "parting": ["Mo–C 2.23 Å, order 0.63; summed over that group's 5 donor atoms, 2.54", "H–O 1.00 Å, order 0.86"], "forming": ["Mo–O 4.04 Å, order 0.00", "H–C 3.40 Å, order 0.00"], "other_bonds_between_the_two": ["Cl–H 2.08 Å, order 0.18"], "charge_on_the_first_reactants_atoms_e": 0.08}]}, {"whole_spin": "triplet", "tries": 240, "path": "The lowest found. A lower one may exist.", "stages": [{"saddle_between": "the reactants' complex and the products' complex, by descents on the potential, whose saddle is like this one", "imaginary_mode_cm-1": "1414i", "enthalpy_over_the_free_reactants_at_298_K_kJ_mol": {"ωB97M-V": 119.3, "PW6B95-D3(BJ)": 129.1, "PBE0-D3(BJ)": 101.9, "r²SCAN-D4": 71.9, "range": "57.2 kJ/mol, 54% of their mean size", "signs": "agree"}, "of_which_zero_point_kJ_mol": -17.3, "entropy_at_298_K_J_mol_K": -161.7, "parting": ["Mo–C 2.38 Å, order 0.58; summed over that group's 5 donor atoms, 0.89", "H–O 1.26 Å, order 0.43"], "forming": ["Mo–O 2.08 Å, order 0.48", "H–C 1.38 Å, order 0.47"], "charge_on_the_first_reactants_atoms_e": 0.04, "spin_on_them": 1.92, "structure_Å": "Mo 0.00 0.00 0.00; C -0.95 -0.66 -2.00; H -0.53 -1.54 -2.48; C -1.96 -0.65 -0.99; H -2.46 -1.52 -0.58; C -2.14 0.71 -0.59; H -2.80 1.04 0.22; C -1.27 1.53 -1.34; H -1.16 2.61 -1.24; C -0.53 0.69 -2.20; H 0.27 1.00 -2.88; C 1.19 1.55 3.17; H 1.83 1.45 4.05; C 1.68 1.36 1.85; H 2.59 0.83 1.57; C 0.81 2.02 0.95; H 1.15 2.36 -0.04; C -0.18 2.73 1.75; H -0.99 3.35 1.36; C 0.06 2.47 3.07; H -0.53 2.83 3.92; Cl 0.58 -2.22 0.54; Cl 2.13 0.07 -1.03; O -1.07 -0.17 1.78; C -0.92 -0.90 2.80; H -1.58 -1.78 2.91; O -0.10 -0.69 3.72; H 0.54 0.35 3.41"}]}], "rates": {"whole_spin": "triplet", "°C": [100, 200, 300, 400], "log10_rate_constant_cm3_per_molecule_and_s": {"ωB97M-V": [-30.9, -27.6, -25.3, -23.6], "PW6B95-D3(BJ)": [-32.3, -28.6, -26.2, -24.3], "PBE0-D3(BJ)": [-28.5, -25.6, -23.7, -22.2], "r²SCAN-D4": [-24.3, -22.3, -20.9, -19.9], "range": [8.0, 6.3, 5.3, 4.4]}, "ωB97M-V_log10_chance_per_collision": [-21.5, -18.2, -15.9, -14.3], "ωB97M-V_limited_at_300_°C_by": "a saddle", "ωB97M-V_tunnelling_factor_at_the_highest_saddle": [4.7, 2.4, 1.8, 1.5]}, "doubts": ["Some of these results are doubtful; see the notes after them."], "notes_on_the_results": {"doubts": ["The rate is the triplet path's, which the reactants in their lowest spins can reach only by a change of spin. That crossing wasn't calculated, and can make it far slower.", "The singlet path, which the reactants enter with no crossing, gives a log10 rate constant of -29.5 at 300 °C in ωB97M-V, which is what would remain if they never crossed on the way in."]}, "run_times": ["search over shapes, conformers and spins, with the learned potential OrbMol-v2, 4 runs (5 to 23 atoms): 20 to 329 s each on 4 vCPUs (AMD EPYC).", "ωB97X-D3(BJ) relaxations and vibrations, and single points in four functionals, in PySCF (23 atoms): 3,498 s on 16 vCPUs (Intel Xeon).", "ωB97X-D3(BJ) relaxations and vibrations, and single points in four functionals, in PySCF, 2 runs (5 to 11 atoms): 63 to 154 s each on 4 vCPUs (AMD EPYC).", "ωB97X-D3(BJ) relaxations and vibrations, and single points in four functionals, in PySCF (17 atoms): 11,455 s on 8 vCPUs (Intel Xeon).", "search for a reaction's path, with the learned potential OrbMol-v2, 4 runs (28 atoms): 1,509 to 2,223 s each on 16 vCPUs (AMD EPYC, Intel Xeon).", "ωB97X-D3(BJ) saddle search and vibrations, and single points in four functionals, in PySCF, 2 runs (28 atoms): 5,047 to 7,806 s each on 16 vCPUs (AMD EPYC, Intel Xeon).", "ωB97X-D3(BJ) relaxation of a complex, its vibrations, and single points in four functionals, in PySCF (28 atoms): 6,143 s on 16 vCPUs (AMD EPYC)."]}